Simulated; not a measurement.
{"formula": "PbAs2O6", "space_group": "P6_3/mcm", "property": "Bader charges", "method": {"name": "r²SCAN, with Bader's analysis of the density", "program": "our DFT code", "known_error": "In our tests on over 100 crystals, our DFT code's and VASP's mean charges of an element differed by 0.01 e in the median, and by about 0.3 e at most, in perchlorates, where our DFT code's match a calculation with all the electrons."}, "notes": ["A Bader charge is not an oxidation state: in a salt it's usually smaller, and in an alloy it also counts how the atoms share the space.", "Our own script averages the atoms' charges, and gives any maximum of the density on a bond between two like atoms of a non-metal or metalloid to those atoms.", "The values leave out spin–orbit coupling.", "The remaining notes are on the crystal's structure and ground state.", "The gap in r²SCAN is typically 20 to 30% too narrow, by our tests.", "With spin–orbit coupling a gap in r²SCAN is usually too narrow, so it needn't be nearer the real one than the gap without."], "structure": {"cell": {"a": 4.886, "c": 11.062}, "sites": [["Pb", "2a", 0, 0, 0.25], ["As", "4d", "1/3", "2/3", 0], ["O", "12k", 0.3838, 0, 0.0936]], "relaxed_in": "r²SCAN", "starting_structure": "a guess, made by putting other elements into another crystal's structure, and relaxing or resizing it with learned potentials"}, "values": {"mean_charges_e": {"Pb": 1.57, "As": 2.86, "O": -1.22}, "mean_basin_volumes_Å3": {"Pb": 22.2, "As": 6.0, "O": 13.4}}, "ground_state": {"method": "r²SCAN", "program": "our DFT code", "energy_above_hull_meV_per_atom": 0, "magnetic_order": "none"}, "run_times": {"this_property": ["Our DFT code, r²SCAN single point with Bader charges (18 atoms, 256 k-points): 29 s on 4 vCPUs (Intel Xeon)."]}}